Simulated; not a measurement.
{"formula": "Rb5Zr2F13", "space_group": "C2/m", "property": "effective masses", "method": {"name": "r²SCAN without spin–orbit coupling or phonons, as the bare bands' conductivity masses, averaged over each edge's carriers at 300 K", "program": "The DFT code and BoltzTraP2 26.3.1"}, "notes": ["A carrier's mass is the harmonic mean over directions.", "The distance to the next band is the least at one k-point, among the states within 0.1 eV of the edge.", "A density-of-states mass gives the effective density of states at 300 K, and can lie under the conductivity mass where a band isn't parabolic.", "Values are capped at 50 mₑ. A heavier mass is only rough, and the interpolation's noise can make it far too light.", "Coordinates of k are in the reciprocal axes of the conventional cell.", "The remaining notes are on the crystal's structure and ground state.", "The gap of a halide in r²SCAN is typically 25 to 35% too narrow, by our tests."], "caution": "Some of these results are doubtful; see the notes after them.", "structure": {"cell": {"a": 12.983, "b": 6.389, "c": 9.23, "beta": 97.83}, "sites": [["Rb", "2a", 0, 0, 0], ["Rb", "4i", 0.1529, 0, 0.4284], ["Rb", "4i", 0.2784, 0, 0.8403], ["Zr", "4i", 0.4271, 0, 0.2679], ["F", "2d", 0, 0.5, 0.5], ["F", "8j", 0.0465, 0.2922, 0.2559], ["F", "8j", 0.1309, 0.3053, 0.903], ["F", "8j", 0.1675, 0.2943, 0.6399]], "relaxed_in": "r²SCAN", "starting_structure": "a guess, made by putting other elements into another crystal's structure, and relaxing or resizing it with learned potentials"}, "values": {"electron_mass_mₑ": 5.2, "electron_masses_by_direction_mₑ": {"at 6° from the normal to the ab plane": 3.7, "at 6° from a": 6.1, "along b": 6.6}, "electron_density_of_states_mass_mₑ": 2.8, "effective_density_of_conduction_states_at_300_K_per_cm3": 1.2e+20, "conduction_bottom_at": "Γ", "distance_to_the_next_conduction_band_eV": 0.1, "hole_mass_mₑ": "over 50", "hole_masses_by_direction_mₑ": {"along b": "over 50", "at 3° from c": "over 50", "at 3° from the normal to the bc plane": "over 50"}, "hole_density_of_states_mass_mₑ": 25, "effective_density_of_valence_states_at_300_K_per_cm3": 3.1e+21, "valence_top_at": "zone-boundary point k = (1, 0, −0.5)", "distance_to_the_next_valence_band_eV": 0.0}, "ground_state": {"method": "r²SCAN", "program": "dft", "energy_above_hull_meV_per_atom": 0, "magnetic_order": "none"}, "notes_on_the_results": {"notes": ["Holes, whose edge lies at the zone-boundary point k = (1, 0, −0.5): 55 mₑ along b, 96 at 3° from c and 160 at 3° from the normal to the bc plane, with a harmonic mean of 86. Their density-of-states mass, with all bands and valleys, is 25.0 mₑ. At the edge's own wavevector, the next band lies 0.04 eV lower. Among the states within 0.1 eV of the edge, that vertical distance falls to zero."], "on_the_method": {"known_error": "We have no test on bands as narrow as its electrons' and holes', whose masses depend strongly on the functional, and whose real carriers often hop as small polarons."}}, "run_times": {"this_property": ["r²SCAN single point with band energies, 4 runs (20 atoms, 30 k-points): from 9 s (bands at 122 k-points) to 35 s (bands at 320 k-points) on 16 vCPUs (AMD EPYC), summing to 88 s.", "r²SCAN single point with band energies (20 atoms, 30 k-points, bands at 5 k-points): 15 s on 4 vCPUs (Intel Xeon).", "BoltzTraP2, band interpolation and Boltzmann transport (20 atoms, 14 bands, 137 irreducible k-points): 9 s on 4 vCPUs (AMD EPYC).", "Together these used 25 vCPU-minutes."]}}